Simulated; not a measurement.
{"formula": "Rb3TaF7", "space_group": "Cm", "property": "magnetic ground state among collinear orders", "method": {"name": "r²SCAN", "program": "dft", "known_error": "On insulators without a U in our tests, it told rightly whether a magnet has a net moment or is an antiferromagnet in 124 of 135, missed measured ordered moments by 0.4 μB on average, and gave an order to 9 of 22 that really have none. Its competing phases and elements may have used any of our builds. Put on one zero, their energies agreed within 0.13 meV per atom in nine of ten, but about one magnetic run in fifty ended in another state."}, "notes": ["The moments are spins alone, and a site's is that within a sphere whose radius is about 0.4 of its atom's shortest bond. That holds only a third to three quarters of a 4d or 5d ion's spin.", "The values with spin–orbit coupling rest on a further run, with no atom moved and the spins started along c. All the others leave it out.", "The magnetic orders were compared without spin–orbit coupling, which is strong on Ta, and can change which is lowest."], "caution": "Some of these results are doubtful; see the notes after them.", "structure": {"cell": {"a": 8.743, "b": 8.682, "c": 6.802, "beta": 123.88}, "sites": [["Rb", "2a", 0, 0, 0], ["Rb", "4b", 0.0068, 0.2644, 0.5024], ["Ta", "2a", 0.458, 0, 0.9628], ["F", "2a", 0.1711, 0, 0.7462], ["F", "2a", 0.3631, 0, 0.1765], ["F", "2a", 0.6297, 0, 0.8505], ["F", "4b", 0.1433, 0.3468, 0.2077], ["F", "4b", 0.3858, 0.2108, 0.8025]], "relaxed_in": "r²SCAN", "starting_structure": "a guess, made by putting other elements into a known structure and scaling its cell"}, "values": {"magnetic_order": "ferromagnetic", "kind_of_order_is_decided_in_this_method": false, "net_moment_μB_per_formula_unit": 1.0, "magnetisation_T": 0.054, "site_moments_μB": {"Ta": 0.41}, "with_spin_orbit": {"sizes_of_spin_moments_μB": {"Ta": 0.4}, "net_spin_moment_μB_per_formula_unit": 0.98}, "without_it_on_the_same_k_points": {"sizes_of_spin_moments_μB": {"Ta": 0.41}, "net_spin_moment_μB_per_formula_unit": 1.0}, "list_of_orders": [{"order": "spins opposed in half of the Ta–Ta pairs at 6.16 Å and all at 6.80 Å", "energy_meV_per_magnetic_atom": -0.1}, {"order": "spins opposed in none of the Ta–Ta pairs at 6.16 Å and all at 6.80 Å", "energy_meV_per_magnetic_atom": -0.1}, {"order": "spins opposed in half of the Ta–Ta pairs at 6.16 Å and none at 6.80 Å", "energy_meV_per_magnetic_atom": -0.1}, {"order": "spins opposed in all of the Ta–Ta pairs at 6.16 Å and all at 6.80 Å", "energy_meV_per_magnetic_atom": 0.0}, {"order": "parallel spins", "energy_meV_per_magnetic_atom": 0}]}, "ground_state": {"method": "r²SCAN", "program": "dft", "energy_above_hull_meV_per_atom": 86}, "notes_on_the_results": {"notes": ["By their coarse meshes of k-points, the list's energies can be several meV off.", "The lowest orders that were compared lie within 1 meV per magnetic atom of each other, so in this method the crystal would order only below about 10 K, if at all, unless other pairs of spins couple more strongly.", "The magnetic order is undecided, since the lowest states are too close to rank with confidence. One of them has opposed spins and no net moment, and the values are for another.", "No state is clearly lower than this one, of those found from seven collinear starts. The list's distances and energies, per Ta, are from rougher runs with fewer k-points, on the structure relaxed from parallel spins. With the full k-points, and relaxed only where that promised a gain, the best other state lies 0.1 meV per Ta lower. That is so slight that parallel spins are shown by convention. The list leaves out further states, from 0.0 up.", "Without a U, the gap in r²SCAN of a compound with moments on an open d shell can be several times too narrow."]}}